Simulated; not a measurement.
{"formula": "AgCu2F8", "space_group": "P2_1/c", "property": "altermagnetism and spin splitting", "method": {"name": "r²SCAN", "program": "dft", "known_error": "Its classing of a given order agreed with a second analysis for all 137 antiferromagnets in our tests, so it is as sure as the calculated order and structure."}, "notes": ["In the calculated order, spins are opposed in all of the Ag–Ag pairs at 5.10 Å and in none at 5.26 Å. The real crystal's pattern can be another.", "The remaining notes are on the crystal's structure and ground state.", "r²SCAN can choose the wrong magnetic order, or give one to a crystal that really has none."], "caution": "Some of these results are doubtful; see the notes after them.", "structure": {"cell": {"a": 5.097, "b": 10.473, "c": 6.442, "beta": 127.36}, "sites": [["Ag", "2a", 0, 0, 0], ["Cu", "4e", 0.2786, 0.1871, 0.5478], ["F", "4e", -0.0034, 0.7165, 0.724], ["F", "4e", 0.1028, 0.0443, 0.3603], ["F", "4e", 0.4513, 0.1755, 0.2387], ["F", "4e", 0.4565, 0.5909, 0.6706]], "relaxed_in": "r²SCAN", "starting_structure": "a guess, made by putting other elements into another crystal's structure, and relaxing or resizing it with learned potentials"}, "values": {"is_altermagnet": false, "largest_spin_moment_within_a_sphere_μB": 0.53, "best_other_order_less_best_altermagnet_meV_per_magnetic_atom": -1.0}, "ground_state": {"method": "r²SCAN", "program": "dft", "energy_above_hull_meV_per_atom": 107, "magnetic_order": "antiferromagnetic"}, "notes_on_the_results": {"notes": ["It isn't an altermagnet, since a translation takes one spin's atoms to the other's, which makes the two spins' bands the same at every k-point. Of the orders that were searched, the best altermagnet lies within 1 meV per Ag of it, which is too close to rank.", "The remaining notes are on the crystal's structure and ground state.", "Without a U, the gap in r²SCAN of a compound with moments on an open d shell can be several times too narrow."]}}